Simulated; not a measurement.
{"property": "local vibrational modes of a defect", "host": "polar orthorhombic HfO₂", "formula": "HfO2", "defect": "Si on a site of Hf paired with Ti on a site of Hf", "symbol": "Si_Hf–Ti_Hf", "charge": "0", "space_group_of_the_host": "Pca2_1", "series": ["Local modes of Si on a site of Hf paired with another defect, in polar orthorhombic HfO₂", "Local modes of Si_Hf–Ti_Hf in polar orthorhombic HfO₂, by charge", "Local modes of Si_Hf–Ti_Hf(0) across hosts"], "method": "Every value is calculated by DFT, and not measured, in the plane-wave PAW program VASP 6.6.1, and is in the meta-GGA r²SCAN unless it's under another method's name. The cell has 96 sites, on the lattice of r²SCAN in our DFT code, with one mean-value k-point, a cutoff of 500 eV and the PAW files Hf_sv_GW, O_GW_new, Si and Ti_sv_GW. Each run began with a rough one in PBEsol. The form and spin that it starts from were the lowest at this charge in HSE06, in a search of many sites, shapes and spins in our DFT code, on an earlier build, in which this charge is stable for some Fermi levels. That leaves out states whose carrier spreads into the host's bands. Such a search misses a lower form in about 4% of cases. r²SCAN relaxed that start, and moved the light atom (Si#1) by ±0.02 Å along three axes. The other force constants began as the perfect supercell's in r²SCAN, with guessed springs for new bonds. Those that a local mode needs were then calculated, by further moves along it, until at least 95% of it lay along calculated moves. That analysis is by our own code. To compare methods, the screened hybrid HSE06 and the GGAs PBEsol and RPBE were each set to relax the defect in that cell, and to move it there along the highest of those modes, up to three (only the highest of a degenerate set), allowing for a small change in their shape. All keep that one lattice. Each method's own would change its values. There is no dispersion term, spin–orbit coupling, temperature or zero-point expansion of the lattice.", "lab_check": "For modes of heavier atoms, r²SCAN passed a check against 45 measured lines in semiconductors, with none in an oxide. It found no mode for one. Its harmonic values of the rest were 2.0% off on average and 9% at worst, and its changes between defects in one host were 8% off, with the right sign in 269 of the 270 that were over 3%. HSE06 was about 2% off, and PBEsol and RPBE 3 to 4% too low. Over both H and heavier atoms, 45 isotope shifts were 4.6% off. Most of the measured lines were read in abstracts, reviews and tables, and no mode in a gap of the host's bands was among them.", "known_error": "In 95 defects in oxides, nitrides and other crystals with wide gaps, a cell of about twice this size changed local modes by 0.5% on average and 2.6% at most, but for one that relaxed otherwise. A 2×2×2 k-mesh changed those of about 120 defects by 0.2% on average and 3% at most. Harder PAW files at 950 eV changed 115 defects' modes by 0.5% on average and 7% at most. Moving every atom changed three defects' by at most 0.2%. A mode near a band's edge can count as local in one cell and not in another, and one can be missed if it's weakly localised, above all in a gap, or if it lies mostly on a displaced neighbour. Under 1,000 cm⁻¹ HSE06's values, which come from its forces, are now and then rough. ", "definitions": "A local mode here lies outside the perfect crystal's phonon bands (over 1% above their top, or in a gap and 2.5% clear of them), and has at least 30% of its kinetic energy on the light atoms and their neighbours. The defect's other atoms may have modes of their own, which are given apart, and only where they were calculated and lie over 2% above the bands. The point group is that of the atoms within about 3 Å of the defect, to 0.05 Å. Modes that it makes degenerate are given as one, at their mean, since the cell's shape and its k-points can split them, and can lower the point group too. Wavenumbers are harmonic unless they're called anharmonic, and are for each element's commonest isotope. Whether a mode shows in infrared absorption or Raman scattering isn't calculated. A light atom's force constants and own wavenumbers are with every other atom held, along its three principal axes, and aren't lines of a spectrum. Its quartiles are those of the wavenumbers among which its kinetic energy along that axis is shared once all atoms move. Inside the host's bands these are rough, since they rest mostly on the perfect crystal's force constants, and are no sharp lines. A small v is a vacancy.", "structure_in_r²SCAN": {"shape": "One Si lies on a 7-fold site of Hf, with 5 O at 1.71 to 1.87 Å. One Ti lies on a 7-fold site of Hf, with 6 O at 1.87 to 2.24 Å. Those two atoms are 3.80 Å apart.", "point_group": "C1", "atoms_Å": {"Si#1": "0.000 0.000 0.000", "O#2": "-0.939 1.252 -0.692", "O#3": "0.383 -1.104 -1.277", "O#4": "0.433 0.684 1.583", "O#5": "1.565 0.782 -0.636", "O#6": "-1.206 -1.101 0.904", "Ti#7": "2.627 -2.741 0.078", "O#8": "-2.099 -1.525 -1.538"}, "largest_force_left_eV/Å": 0.004}, "electrons_in_r²SCAN": {"net_spin_μB": 0, "least_gap_within_one_spin_at_the_k_point_eV": 3.59, "energies_of_other_net_spins_above_it_unrelaxed_eV": {"2 μB": 3.93}}, "top_of_the_host's_phonon_bands_in_r²SCAN": "786 cm⁻¹, from the force constants of a perfect cell of 144 sites. Those lack the long-range field of the longest longitudinal optical waves, which may lie higher, or in a gap. Without that field a gap among the optical bands can also close, and a mode in it then isn't listed.", "local_modes": [{"r²SCAN_wavenumber_cm⁻¹": 820, "degeneracy": 1, "lies": "4% above the host's phonon bands, but so near them that the longest longitudinal optical waves, which the cell lacks, may reach it", "motion": "It's mostly a motion of other atoms, with under a tenth of its kinetic energy on Si#1.", "shares_of_its_kinetic_energy": {"O#3": 0.29, "O#8": 0.26, "O#5": 0.17, "O#2": 0.06}, "moves_for_a_longest_of_1": {"Si#1": "0.04 0.00 0.18", "O#2": "-0.32 0.29 -0.12", "O#3": "-0.26 -0.73 -0.63", "O#4": "-0.01 0.09 0.07", "O#5": "0.46 0.60 0.16", "O#6": "-0.01 0.00 0.08", "Ti#7": "0.00 0.05 0.03", "O#8": "0.04 0.54 -0.78"}, "changes_of_bonds_with_those_moves": {"Si#1–O#2": 0.53, "Si#1–O#3": 1.0, "Si#1–O#5": 0.61}, "by_method_cm⁻¹": {"r²SCAN": 820, "HSE06": 823, "PBEsol": 796, "RPBE": 806}, "methods'_range_as_%_of_their_mean": 3.3}], "light_atoms_in_r²SCAN": [{"atom": "Si#1", "neighbours_Å": {"O#2": 1.712, "O#3": 1.732, "O#4": 1.778, "O#5": 1.861, "O#6": 1.866}, "principal_axes": [{"axis": "-0.15 0.65 0.75", "force_constant_eV/Å²": 30.7, "own_wavenumber_cm⁻¹": 546, "quartiles_cm⁻¹": [380, 540, 650]}, {"axis": "-0.59 0.55 -0.59", "force_constant_eV/Å²": 25.1, "own_wavenumber_cm⁻¹": 494, "quartiles_cm⁻¹": [270, 440, 600]}, {"axis": "0.80 0.53 -0.30", "force_constant_eV/Å²": 15.3, "own_wavenumber_cm⁻¹": 386, "quartiles_cm⁻¹": [280, 350, 420]}]}], "bonds_by_method_Å": {"mean from Si#1 to O#2, O#3 and O#4": {"r²SCAN": 1.74, "HSE06": 1.736, "PBEsol": 1.756, "RPBE": 1.761}}, "host_crystal": {"primitive_cell_Å": ["0.0000 5.0301 0.0000", "0.0000 0.0000 5.0588", "5.2461 0.0000 0.0000"], "supercell_matrices": {"96 sites": [[0, 0, 2], [1, 2, 0], [-2, 0, 1]]}}, "run_times": ["r²SCAN relaxation, force constants and local modes, in VASP, in the small cell (96 atoms): 5,737 s on 16 vCPUs (AMD EPYC).", "HSE06 relaxation and displacements, in VASP, in the small cell (96 atoms): 10,044 s on 32 vCPUs (Intel Xeon).", "PBEsol relaxation and displacements, in VASP, in the small cell (96 atoms): 1,404 s on 16 vCPUs (Intel Xeon).", "RPBE relaxation and displacements, in VASP, in the small cell (96 atoms): 1,508 s on 16 vCPUs (Intel Xeon).", "r²SCAN single point at another spin, in VASP, in the small cell (96 atoms): 346 s on 32 vCPUs (Intel Xeon)."]}